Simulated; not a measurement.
{"formula": "Sn5Po6", "space_group": "C2/m", "property": "Bader charges", "method": {"name": "r²SCAN+rVV10, with Bader's analysis of the density", "program": "our DFT code", "known_error": "In our tests on over 100 crystals, our DFT code's and VASP's mean charges of an element differed by 0.01 e in the median, and by about 0.3 e at most, in perchlorates, where our DFT code's match a calculation with all the electrons."}, "notes": ["A Bader charge is not an oxidation state: in a salt it's usually smaller, and in an alloy it also counts how the atoms share the space.", "Our own script averages the atoms' charges, and gives any maximum of the density on a bond between two like atoms of a non-metal or metalloid to those atoms.", "Electrons between the atoms, as in an electride, count as an atom's unless the density has a maximum there.", "The values leave out spin–orbit coupling.", "The remaining notes are on the crystal's structure and ground state.", "Nearly all the compounds of Po from which the hull is built are copies of like elements' compounds, so a missing competing phase is likelier than usual."], "caution": "The crystal's structure or ground state is in some doubt; see the notes after the results.", "structure": {"cell": {"a": 7.64, "b": 13.566, "c": 7.775, "beta": 110.97}, "sites": [["Sn", "2a", 0, 0, 0], ["Sn", "4g", 0, 0.3125, 0], ["Sn", "4h", 0, 0.1557, 0.5], ["Po", "4i", 0.2638, 0, 0.7608], ["Po", "8j", 0.2325, 0.3403, 0.7343]], "relaxed_in": "r²SCAN+rVV10", "starting_structure": "a guess, made by putting other elements into another crystal's structure, with its cell estimated from like compounds, by learned potentials and a fit to DFT's volumes"}, "values": {"mean_charges_e": {"Sn": 0.5, "Po": -0.41}, "mean_basin_volumes_Å3": {"Sn": 26.7, "Po": 40.4}}, "ground_state": {"method": "r²SCAN+rVV10", "program": "our DFT code", "energy_above_hull_meV_per_atom": 23, "magnetic_order": "none"}, "notes_on_the_results": {"notes": ["The remaining notes are on the crystal's structure and ground state.", "Spin–orbit coupling takes the ground state's density of states at the Fermi level from 0.60 to 0.43 per eV per atom. So large a change may come from a sharp peak, and is then unreliable."]}, "run_times": {"this_property": ["Our DFT code, r²SCAN+rVV10 single point with Bader charges (11 atoms, 294 k-points): 41 s on 16 vCPUs (Intel Xeon)."]}}